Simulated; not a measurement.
{"formula": "LaPt2O4", "space_group": "I4_1/a", "property": "Bader charges", "method": {"name": "r²SCAN, with Bader's analysis of the density", "program": "our DFT code", "known_error": "In our tests on over 100 crystals, our DFT code's and VASP's mean charges of an element differed by 0.01 e in the median, and by about 0.3 e at most, in perchlorates, where our DFT code's match a calculation with all the electrons."}, "notes": ["A Bader charge is not an oxidation state: in a salt it's usually smaller, and in an alloy it also counts how the atoms share the space.", "Our own script averages the atoms' charges, and gives any maximum of the density on a bond between two like atoms of a non-metal or metalloid to those atoms.", "Electrons between the atoms, as in an electride, count as an atom's unless the density has a maximum there.", "The values leave out spin–orbit coupling."], "structure": {"origin_choice": 2, "cell": {"a": 5.948, "c": 10.41}, "sites": [["La", "4a", 0, 0.25, 0.125], ["Pt", "8d", 0, 0, 0.5], ["O", "16f", 0.153, 0.0444, 0.3281]], "relaxed_in": "r²SCAN", "starting_structure": "a guess, made by putting other elements into another crystal's structure, and relaxing or resizing it with learned potentials"}, "values": {"mean_charges_e": {"La": 2.21, "Pt": 1.03, "O": -1.07}, "mean_basin_volumes_Å3": {"La": 17.3, "Pt": 15.5, "O": 10.9}}, "ground_state": {"method": "r²SCAN", "program": "our DFT code", "energy_above_hull_meV_per_atom": 0, "magnetic_order": "none"}, "run_times": {"this_property": ["Our DFT code, r²SCAN single point with Bader charges (14 atoms, 576 k-points, spin-polarised): 36 s on 16 vCPUs (AMD EPYC)."]}}